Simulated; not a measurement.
{"property": "local vibrational modes of a defect", "host": "zinc-blende CdTe", "formula": "CdTe", "defect": "Ag on a site of Cd paired with Na on a site of Cd", "symbol": "Ag_Cd–Na_Cd", "charge": "0", "space_group_of_the_host": "F-43m", "series": ["Local modes of Na on a site of Cd paired with another defect, in zinc-blende CdTe", "Local modes of Ag_Cd–Na_Cd in zinc-blende CdTe, by charge", "Local modes of Ag_Cd–Na_Cd(0) across hosts"], "method": "Every value is calculated by DFT, and not measured, in the plane-wave PAW program VASP 6.6.1, and is in the meta-GGA r²SCAN unless it's under another method's name. The cell has 64 sites, on the lattice of r²SCAN in our DFT code, with a shifted 2×2×2 k-mesh, a cutoff of 500 eV and the PAW files Ag_sv_GW, Cd_GW, Na_pv and Te_GW. Each run began with a rough one in PBEsol. The form and spin that it starts from were the lowest at this charge in HSE06, in a search of many sites, shapes and spins in our DFT code, on an earlier build, in which this charge is stable for some Fermi levels. That leaves out states whose carrier spreads into the host's bands. Such a search misses a lower form in about 4% of cases. r²SCAN relaxed that start, and moved the light atom (Na#1) by ±0.02 Å along three axes. The other force constants began as the perfect supercell's in r²SCAN, with guessed springs for new bonds. Those that a local mode needs were then calculated, by further moves along it, until at least 95% of it lay along calculated moves. That analysis is by our own code. To compare methods, r²SCAN, the screened hybrid HSE06 and the GGAs PBEsol and RPBE were each set to relax the defect in a cell of 64 sites with one k-point, and to move it there along the highest of those modes, up to three (only the highest of a degenerate set), allowing for a small change in their shape. All keep that one lattice. Each method's own would change its values. There is no dispersion term, spin–orbit coupling, temperature or zero-point expansion of the lattice.", "lab_check": "For modes of heavier atoms, r²SCAN passed a check against 45 measured lines in semiconductors, with none in an oxide. It found no mode for one. Its harmonic values of the rest were 2.0% off on average and 9% at worst, and its changes between defects in one host were 8% off, with the right sign in 269 of the 270 that were over 3%. HSE06 was about 2% off, and PBEsol and RPBE 3 to 4% too low. Over both H and heavier atoms, 45 isotope shifts were 4.6% off. Most of the measured lines were read in abstracts, reviews and tables, and no mode in a gap of the host's bands was among them.", "known_error": "No larger cell was tried in this host. In silicon, a cell of this size with this k-mesh mostly gave wavenumbers up to 3% lower than one of 216 sites, and another structure for H beside Pt or Ag. Harder PAW files at 950 eV changed 115 defects' modes by 0.5% on average and 7% at most. Moving every atom changed three defects' by at most 0.2%. A mode near a band's edge can count as local in one cell and not in another, and one can be missed if it's weakly localised, above all in a gap, or if it lies mostly on a displaced neighbour. Under 1,000 cm⁻¹ HSE06's values, which come from its forces, are now and then rough. ", "definitions": "A local mode here lies outside the perfect crystal's phonon bands (over 1% above their top, or in a gap and 2.5% clear of them), and has at least 30% of its kinetic energy on the light atoms and their neighbours. The defect's other atoms may have modes of their own, which are given apart, and only where they were calculated and lie over 2% above the bands. The point group is that of the atoms within about 3 Å of the defect, to 0.05 Å. Modes that it makes degenerate are given as one, at their mean, since the cell's shape and its k-points can split them, and can lower the point group too. Wavenumbers are harmonic unless they're called anharmonic, and are for each element's commonest isotope. Whether a mode shows in infrared absorption or Raman scattering isn't calculated. A light atom's force constants and own wavenumbers are with every other atom held, along its three principal axes, and aren't lines of a spectrum. Its quartiles are those of the wavenumbers among which its kinetic energy along that axis is shared once all atoms move. Inside the host's bands these are rough, since they rest mostly on the perfect crystal's force constants, and are no sharp lines. A small v is a vacancy.", "structure_in_r²SCAN": {"shape": "One Na lies between the sites, with 6 Te at 3.11 to 3.63 Å, 1 Ag at 3.18 Å and 2 Cd at 3.35 Å. One Ag lies 0.71 Å from a 4-fold site of Cd, with 3 Te at 2.71 to 2.73 Å and 1 Na at 3.18 Å. A 4-fold site of Cd is empty, 2.43 Å from the Na and 5.22 Å from the Ag. Those two atoms are 3.18 Å apart. Of the host's other atoms, these have drawn together: Te–Te from 4.64 to 2.80 Å. Of the host's other atoms, these have drawn apart: Cd–Te from 2.84 to 4.26 Å.", "point_group": "Cs", "atoms_Å": {"Na#1": "0.000 0.000 0.000", "Te#2": "-3.038 0.483 -0.484", "Te#3": "0.460 3.086 0.125", "Te#4": "0.459 -0.126 -3.087", "Ag#5": "-0.756 -2.182 2.182", "Cd#6": "2.188 1.712 1.866", "Cd#7": "2.187 -1.867 -1.713", "Te#8": "0.452 -0.043 3.374", "Te#9": "0.452 -3.375 0.043", "Te#10": "3.624 -0.175 0.174", "Cd#11": "-0.788 5.092 -5.093", "Te#12": "-2.856 2.459 -2.460", "Te#13": "-2.826 -3.417 3.416", "Te#14": "3.847 -3.562 -3.175"}, "largest_force_left_eV/Å": 0.005}, "electrons_in_r²SCAN": {"net_spin_μB": 0, "least_gap_within_one_spin_at_the_k_point_eV": 1.38, "energies_of_other_net_spins_above_it_unrelaxed_with_64_sites_and_one_k_point_eV": {"2 μB": 1.48}}, "top_of_the_host's_phonon_bands_in_r²SCAN": "158 cm⁻¹, from the force constants of a perfect cell of 216 sites. Those lack the long-range field of the longest longitudinal optical waves, which may lie higher, or in a gap. Without that field a gap among the optical bands can also close, and a mode in it then isn't listed.", "local_modes": [{"r²SCAN_wavenumber_cm⁻¹": 168, "degeneracy": 1, "lies": "6% above the host's phonon bands, but so near them that the longest longitudinal optical waves, which the cell lacks, may reach it", "shares_of_its_kinetic_energy": {"Na#1": 0.31, "Cd#7": 0.15, "Cd#6": 0.14, "Te#4": 0.08, "Te#3": 0.07, "Te#14": 0.06, "Cd#11": 0.04}, "moves_for_a_longest_of_1": {"Na#1": "-0.01 0.69 0.73", "Te#3": "0.06 -0.18 0.07", "Te#4": "-0.06 0.08 -0.19", "Ag#5": "0.01 0.04 0.03", "Cd#6": "-0.22 -0.07 -0.19", "Cd#7": "0.22 -0.20 -0.07", "Te#8": "0.01 -0.02 -0.06", "Te#9": "-0.01 -0.05 -0.01", "Cd#11": "0.00 -0.12 -0.11", "Te#14": "-0.13 0.10 0.09"}, "changes_of_bonds_with_those_moves": {"Na#1–Te#3": -0.87, "Na#1–Te#4": 0.92, "Na#1–Cd#6": -1.04, "Na#1–Cd#7": 1.06, "Na#1–Te#8": -0.76, "Na#1–Te#9": 0.72}, "direction_of_Na#1's_move": "2° from a ⟨110⟩ direction", "by_method_with_64_sites_and_one_k_point_cm⁻¹": {"r²SCAN": 168, "HSE06": 168, "PBEsol": 159, "RPBE": 171}, "methods'_range_as_%_of_their_mean": 7.2}, {"r²SCAN_wavenumber_cm⁻¹": 166, "degeneracy": 1, "lies": "5% above the host's phonon bands, but so near them that the longest longitudinal optical waves, which the cell lacks, may reach it", "motion": "It's mostly a motion of other atoms, with under a tenth of its kinetic energy on Na#1.", "shares_of_its_kinetic_energy": {"Te#2": 0.46, "Te#12": 0.45, "Na#1": 0.03}, "moves_for_a_longest_of_1": {"Na#1": "0.59 0.16 -0.13", "Te#2": "0.05 0.71 -0.71", "Te#3": "0.00 -0.09 0.06", "Te#4": "0.00 -0.06 0.08", "Ag#5": "-0.06 -0.03 0.03", "Cd#6": "-0.10 -0.05 -0.12", "Cd#7": "-0.09 0.10 0.04", "Te#12": "0.00 -0.70 0.70", "Te#13": "0.05 0.02 -0.02", "Te#14": "0.04 -0.05 -0.05"}, "changes_of_bonds_with_those_moves": {"Na#1–Te#2": 0.7, "Na#1–Te#3": -0.33, "Na#1–Te#4": -0.29, "Na#1–Ag#5": 0.4, "Na#1–Cd#6": -0.55, "Na#1–Cd#7": -0.51, "Na#1–Te#10": -0.59}, "by_method_with_64_sites_and_one_k_point_cm⁻¹": {"r²SCAN": 169, "HSE06": 179, "PBEsol": 168, "RPBE": 165}, "methods'_range_as_%_of_their_mean": 8.6}, {"r²SCAN_wavenumber_cm⁻¹": 164, "degeneracy": 1, "lies": "4% above the host's phonon bands, but so near them that the longest longitudinal optical waves, which the cell lacks, may reach it", "shares_of_its_kinetic_energy": {"Na#1": 0.14, "Cd#6": 0.11, "Cd#7": 0.1, "Cd#11": 0.09, "Ag#5": 0.06, "Te#3": 0.05, "Te#13": 0.05, "Te#4": 0.04, "Te#14": 0.04, "Te#2": 0.04, "Te#12": 0.03}, "moves_for_a_longest_of_1": {"Na#1": "0.84 0.40 -0.37", "Te#2": "-0.14 -0.12 0.12", "Te#3": "0.06 -0.21 0.14", "Te#4": "0.05 -0.13 0.19", "Ag#5": "-0.22 -0.14 0.14", "Cd#6": "-0.26 -0.10 -0.30", "Cd#7": "-0.25 0.28 0.09", "Te#8": "-0.01 0.13 0.04", "Te#9": "-0.01 -0.05 -0.13", "Cd#11": "-0.30 0.14 -0.15", "Te#12": "0.00 0.14 -0.15", "Te#13": "0.21 0.10 -0.10", "Te#14": "0.11 -0.17 -0.11"}, "changes_of_bonds_with_those_moves": {"Na#1–Te#2": 0.8, "Na#1–Te#3": -0.69, "Na#1–Te#4": -0.65, "Na#1–Ag#5": 0.97, "Na#1–Cd#6": -0.94, "Na#1–Cd#7": -0.88, "Na#1–Te#8": 0.3, "Na#1–Te#9": 0.33, "Na#1–Te#10": -0.83}, "by_method_with_64_sites_and_one_k_point_cm⁻¹": {"r²SCAN": 165, "HSE06": 164, "PBEsol": 159, "RPBE": 169}, "methods'_range_as_%_of_their_mean": 6.3}, {"r²SCAN_wavenumber_cm⁻¹": 161, "degeneracy": 1, "lies": "1% above the host's phonon bands, but so near them that the longest longitudinal optical waves, which the cell lacks, may reach it", "motion": "It's mostly a motion of other atoms, with under a tenth of its kinetic energy on Na#1.", "shares_of_its_kinetic_energy": {"Te#13": 0.28, "Ag#5": 0.16, "Cd#11": 0.09, "Na#1": 0.04, "Te#8": 0.03, "Te#9": 0.03, "Cd#7": 0.02, "Cd#6": 0.02}, "moves_for_a_longest_of_1": {"Na#1": "-0.37 0.62 -0.60", "Te#2": "0.09 -0.03 0.03", "Te#3": "-0.18 -0.10 0.11", "Te#4": "-0.18 -0.09 0.08", "Ag#5": "-0.65 -0.38 0.38", "Cd#6": "0.22 0.14 0.12", "Cd#7": "0.24 -0.13 -0.15", "Te#8": "-0.10 0.20 0.21", "Te#9": "-0.10 -0.20 -0.20", "Cd#11": "0.49 -0.25 0.24", "Te#13": "0.97 0.16 -0.16", "Te#14": "-0.20 0.11 0.10"}, "changes_of_bonds_with_those_moves": {"Na#1–Te#2": -0.65, "Na#1–Te#3": -0.65, "Na#1–Te#4": -0.62, "Na#1–Ag#5": 1.42, "Na#1–Cd#6": 0.55, "Na#1–Cd#7": 0.58, "Na#1–Te#8": 0.85, "Na#1–Te#9": 0.85, "Na#1–Te#10": 0.45}}], "modes_above_the_bands_on_the_defect's_other_atoms": [{"r²SCAN_wavenumber_cm⁻¹": 172, "atom_with_the_largest_share": "Cd (45%), 7.2 Å from the nearest light atom, with Te at 2.75 Å, Te at 2.75 Å and Te at 2.77 Å"}, {"r²SCAN_wavenumber_cm⁻¹": 165, "atom_with_the_largest_share": "Cd (25%), 7.2 Å from the nearest light atom, with Te at 2.75 Å, Te at 2.75 Å and Te at 2.77 Å"}], "light_atoms_in_r²SCAN": [{"atom": "Na#1", "neighbours_Å": {"Te#2": 3.114, "Te#3": 3.123, "Te#4": 3.123, "Ag#5": 3.177, "Cd#6": 3.346, "Cd#7": 3.347, "Te#8": 3.405, "Te#9": 3.406, "Te#10": 3.632}, "principal_axes": [{"axis": "-0.01 0.67 0.74", "force_constant_eV/Å²": 1.81, "own_wavenumber_cm⁻¹": 146, "quartiles_cm⁻¹": [140, 150, 170]}, {"axis": "0.97 0.19 -0.16", "force_constant_eV/Å²": 1.66, "own_wavenumber_cm⁻¹": 140, "quartiles_cm⁻¹": [140, 150, 150]}, {"axis": "-0.24 0.72 -0.65", "force_constant_eV/Å²": 1.53, "own_wavenumber_cm⁻¹": 135, "quartiles_cm⁻¹": [130, 140, 150]}]}], "bonds_by_method_with_64_sites_and_one_k_point_Å": {"mean from Na#1 to Te#2, Te#3 and Te#4": {"r²SCAN": 3.122, "HSE06": 3.111, "PBEsol": 3.13, "RPBE": 3.12}}, "host_crystal": {"primitive_cell_Å": ["3.2787 -3.2787 0.0000", "-3.2787 0.0000 -3.2787", "3.2787 3.2787 0.0000"], "supercell_matrices": {"64 sites": [[-2, -4, -2], [-2, 0, 2], [-2, 0, -2]]}}, "run_times": ["r²SCAN relaxation, force constants and local modes, in VASP, in the small cell, on a 2×2×2 k-mesh (64 atoms): 19,235 s on 32 vCPUs (AMD EPYC).", "r²SCAN relaxation and displacements, in VASP, in the small cell (64 atoms): 1,184 s on 32 vCPUs (AMD EPYC).", "HSE06 relaxation and displacements, in VASP, in the small cell (64 atoms): 5,764 s on 32 vCPUs (AMD EPYC).", "PBEsol relaxation and displacements, in VASP, in the small cell (64 atoms): 666 s on 32 vCPUs (AMD EPYC).", "RPBE relaxation and displacements, in VASP, in the small cell (64 atoms): 606 s on 32 vCPUs (AMD EPYC).", "r²SCAN single point at another spin, in VASP, in the small cell (64 atoms): 240 s on 32 vCPUs (AMD EPYC)."]}